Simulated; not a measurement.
{"formula": "Gd6NiSi2S14", "space_group": "P3", "property": "magnetic ground state among collinear orders", "method": {"name": "r²SCAN", "program": "dft", "known_error": "On insulators without a U in our tests, it told rightly whether a magnet has a net moment or is an antiferromagnet in 124 of 135, missed measured ordered moments by 0.4 μB on average, and gave an order to 9 of 22 that really have none. Its competing phases and elements may have used any of our builds. Put on one zero, their energies agreed within 0.13 meV per atom in nine of ten, but about one magnetic run in fifty ended in another state."}, "notes": ["The moments are spins alone, and a site's is that within a sphere whose radius is about 0.4 of its atom's shortest bond.", "A label such as Gd1 counts that element's sites, in the structure's order."], "caution": "Some of these results are doubtful; see the notes after them.", "structure": {"cell": {"a": 9.914, "c": 5.68}, "sites": [["Gd", "3d", 0.1279, 0.3552, 0], ["Gd", "3d", 0.3564, 0.2292, 0.4993], ["Ni", "1a", 0, 0, 0.2772], ["Si", "1b", "1/3", "2/3", 0.4099], ["Si", "1c", "2/3", "1/3", 0.9157], ["S", "1b", "1/3", "2/3", 0.7785], ["S", "1c", "2/3", "1/3", 0.284], ["S", "3d", 0.0862, 0.2433, 0.5103], ["S", "3d", 0.1074, 0.5841, 0.2646], ["S", "3d", 0.2418, 0.1531, 0.0391], ["S", "3d", 0.5218, 0.1075, 0.77]], "relaxed_in": "r²SCAN", "starting_structure": "a guess, made by putting other elements into another crystal's structure, and relaxing or resizing it with learned potentials"}, "values": {"magnetic_order": "antiferromagnetic", "kind_of_order_is_decided_in_this_method": true, "net_moment_μB_per_formula_unit": 0.0, "site_moments_μB": {"Gd1": [6.97, -6.97], "Gd2": [6.97, -6.97], "Ni": [1.41, -1.41], "S3": [0.07, -0.07], "S5": [0.08, -0.08]}, "list_of_orders": [{"order": "the ground state's order (spins opposed in all of the Ni–Ni pairs at 5.68 Å, half of the Gd1–Gd2 pairs at 4.20 Å and none of the Gd2–Gd2 pairs at 4.70 Å)", "energy_meV_per_magnetic_atom": -6.2}, {"order": "spins opposed in all of the Ni–Ni pairs at 5.68 Å, half of the Gd1–Gd2 pairs at 4.20 Å and 2/3 of the Gd2–Gd2 pairs at 4.70 Å", "energy_meV_per_magnetic_atom": -5.7}, {"order": "spins opposed in none of the Ni–Ni pairs at 5.68 Å, 2/3 of the Gd1–Gd2 pairs at 4.20 Å and none of the Gd2–Gd2 pairs at 4.70 Å", "energy_meV_per_magnetic_atom": -3.2}, {"order": "Gd opposed to Ni", "energy_meV_per_magnetic_atom": -2.5}, {"order": "parallel spins", "energy_meV_per_magnetic_atom": 0}]}, "ground_state": {"method": "r²SCAN", "program": "dft", "energy_above_hull_meV_per_atom": 0}, "notes_on_the_results": {"notes": ["By their coarse meshes of k-points, the list's energies can be several meV off.", "Ni spins are opposed in all of the Ni–Ni pairs at 5.68 Å. Gd spins are opposed in half of the Gd1–Gd2 pairs at 4.20 Å and in none of the Gd2–Gd2 pairs at 4.70 Å. The spins form alternating (001) layers, 1.3 to 2.8 Å apart.", "This is the lowest state found from 31 collinear starts. The list's distances and energies, per Gd or Ni atom, are from rougher runs with fewer k-points, on the structure relaxed from parallel spins. With the full k-points, and relaxed only where that promised a gain, this state lies 6.2 meV per Gd or Ni atom below parallel spins. Relaxing this order promised next to no gain, so its structure is the one to which the parallel start relaxed. The list leaves out further states, from −3.0 up.", "Without a U, the gap in r²SCAN of a compound with moments on an open d shell can be several times too narrow."]}}